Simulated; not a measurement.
{"formula": "Sc2AgSe", "space_group": "Cmcm", "property": "Bader charges", "method": {"name": "r²SCAN, with Bader's analysis of the density", "program": "our DFT code", "known_error": "In our tests on over 100 crystals, our DFT code's and VASP's mean charges of an element differed by 0.01 e in the median, and by about 0.3 e at most, in perchlorates, where our DFT code's match a calculation with all the electrons."}, "notes": ["A Bader charge is not an oxidation state: in a salt it's usually smaller, and in an alloy it also counts how the atoms share the space.", "Our own script averages the atoms' charges, and gives any maximum of the density on a bond between two like atoms of a non-metal or metalloid to those atoms.", "Electrons between the atoms, as in an electride, count as an atom's unless the density has a maximum there."], "values": {"mean_charges_e": {"Sc": 1.58, "Ag": -1.6, "Se": -1.55}, "mean_basin_volumes_Å3": {"Sc": 12.1, "Ag": 29.0, "Se": 29.4}}, "structure": {"cell": {"a": 3.805, "b": 21.878, "c": 3.97}, "sites": [["Sc", "4c", 0, 0.0701, 0.25], ["Sc", "4c", 0, 0.3182, 0.25], ["Ag", "4c", 0, 0.4553, 0.25], ["Se", "4c", 0, 0.193, 0.25]], "relaxed_in": "r²SCAN", "starting_structure": "a guess, made by putting other elements into a known structure and scaling its cell"}, "ground_state": {"method": "r²SCAN", "program": "our DFT code", "energy_above_hull_meV_per_atom": 37, "magnetic_order": "none"}, "run_times": {"this_property": ["Our DFT code, r²SCAN single point with Bader charges (8 atoms, 640 k-points): 36 s on 4 vCPUs (AMD EPYC)."]}}